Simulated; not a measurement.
{"material": "I4/mmm Sr₄P₂O(001) on I-43d Bi₄Ge₃O₁₂(100)", "family": "junctions of semiconductors and insulators", "design": {"substrate": "Bi4Ge3O12", "film": "Sr4P2O", "fit": 1}, "method": "One abrupt interface between two stoichiometric slabs in vacuum, at 0 K, with the film strained to the substrate. Indices are on the axes of each space group's standard setting. Each crystal was relaxed beforehand in r²SCAN+rVV10 in VASP. The learned potential PET-MAD ranked its faces and endings, and with D3 chose the arrangement, and but for magnetic metals and some other magnets set the film's thinning and inner displacements and each slab's far face, which DFT holds as they are. r²SCAN+rVV10 in our DFT code (PAW, 480 eV, dipole correction) relaxed up to 6 Å on each side of the interface, and the same atoms of each slab alone, for up to three pairs of endings. The values are those of the pair with the highest work of separation less the cost of its two cuts, which is the potential's less what the bare slabs gain in DFT. Band edges are those of the unstrained bulk crystals in HSE06, plus any spin–orbit shift from r²SCAN in VASP, lined up by the atoms' potentials in each slab's middle, and followed to the interface along any field there.", "check_against_measurements": {"summary": "The valence offsets were compared with published measurements on 103 pairs, whatever face was measured, and the conduction offsets on 40, many of them derived from measured gaps. They were 0.91 and 0.93 eV off (root mean square). Half of the valence offsets were within 0.38 eV, but 19 missed by over 1 eV, and the worst by 3.9 eV. Sorted afterwards, those with a face that is said to be made neutral by a partly filled plane, or with a warning of a field, did no better than predicting no change, and those with a gap of over 6 eV were about 1.2 eV off. The work and the dipole are unchecked. About a fifth of the library was added after this comparison: most of its magnets, ordered alloys and semimetals, every crystal of over 24 atoms, and those with Pr, Nd or a noble gas.", "properties": {"valence offset": {"bar": "missed, with a mean error in a change of 0.92 eV, against a bar of 0.35 and 1.76 for predicting no change", "least_change_taken_as_resolved": "0.95 eV"}, "conduction offset": {"bar": "missed, with a mean error in a change of 0.70 eV, against a bar of 0.35 and 1.42 for predicting no change", "least_change_taken_as_resolved": "0.95 eV"}}}, "warnings": ["Only those faces of Bi₄Ge₃O₁₂ that have small cells were tried, so it may have one of lower energy.", "Nothing tests how far the two crystals would react in time, or whether this interface could be grown. Other faces, endings or oxygen contents can give very different values."], "caution": "Some of these results are doubtful; see the notes after them.", "substrate": {"formula": "Bi4Ge3O12", "space_group": "I-43d", "lattice_lengths_A": [10.468, 10.468, 10.468], "face": "(100)", "cells_in_the_ending": 1, "outer_planes_before_relaxing": "O, Ge at 1.3 Å, O₂ at 1.7 Å, Bi₂O₂ at 2.1 Å (the cut goes through a plane of GeO₄, and leaves it partly filled, with O)", "on_the_relaxed_bare_face": "each element's outermost atom lies at a depth of 0.0 Å for O, 1.6 Å for Ge and 2.6 Å for Bi", "r2scan_rvv10_gap_without_spin_orbit_coupling_eV": 4.15, "spin_orbit_coupling_included": true, "bare_ionisation_energy_eV": 8.37}, "film": {"formula": "Sr4P2O", "space_group": "I4/mmm", "lattice_lengths_A": [4.796, 4.796, 15.947], "face": "(001)", "cells_in_the_ending": 1, "outer_planes_before_relaxing": "Sr, P at 0.6 Å, Sr₂O at 2.8 Å", "on_the_relaxed_bare_face": "each element's outermost atom lies at a depth of 0.0 Å for Sr, 0.6 Å for P and 2.5 Å for O", "note": "The lattice lengths are the unstrained crystal's, and the bare levels the strained film's.", "r2scan_rvv10_gap_without_spin_orbit_coupling_eV": 1.52, "spin_orbit_coupling_included": true, "bare_ionisation_energy_eV": 3.67}, "fit": "5 cells of Sr₄P₂O(001) on 1 of Bi₄Ge₃O₁₂(100), with [120] along [001], in 109.6 Å² and 238 atoms; the film is strained by −2.4% and −2.4% in the plane and +1.4% along its normal", "values": {"valence_offset_eV": 2.62, "work_of_separation_J_per_m2": 1.6, "shortest_distance_across_A": 2.24, "interface_dipole_eV": -2.09, "alignment": "between types I and II, as the two conduction edges are nearly level"}, "standard_errors": {}, "definitions": {"valence_offset_eV": "The film's valence edge less the substrate's.", "work_of_separation_J_per_m2": "The energy to part the interface into two relaxed slabs, with the film still strained.", "shortest_distance_across_A": "The shortest distance between an atom of the substrate and one of the film.", "interface_dipole_eV": "How far joining raises the film's levels against the substrate's, from where a common vacuum level puts them."}, "search": ["the learned potential PET-MAD, with D3's dispersion, relaxed 32 placings, and has a work of separation of 1.67 J/m² for this one", "Bi₄Ge₃O₁₂ ends, before relaxing and in one cell of its face, in O, Ge at 1.3 Å, O₂ at 1.7 Å, Bi₂O₂ at 2.1 Å (the cut goes through a plane of GeO₄, and leaves it partly filled, with O)", "Sr₄P₂O ends, before relaxing and in one cell of its face, in Sr, P at 0.6 Å, Sr₂O at 2.8 Å"], "bonding": "shortest distance across 2.24 Å (P–Ge, the film's atom first); contacts within 1.17 times their covalent radii and 0.7 Å of both atoms' shortest: P–Ge 0.9 per nm² at 2.24 Å, Sr–O 11.0 per nm² at 2.40–2.96 Å, P–Bi 1.8 per nm² at 2.54–2.76 Å, Sr–Ge 0.9 per nm² at 3.19 Å", "structure": {"cell_A": [[10.468, 0.0, 0.0], [0.0, 10.468, 0.0], [0.0, 0.0, 57.6]], "symbols": "O Ge O O O O Bi Bi Ge O O O Bi Bi O O O O Ge Ge O O O O Bi Bi Ge O O O O Bi Bi O O O O Ge Ge O O O O Bi Bi Ge O O O O Bi Bi O O O O Ge Ge O O O O Bi Bi Ge O O O O Bi Bi O O O O Ge Ge O O O O Bi Bi Ge O O O O Bi Bi O O O O Ge Ge O O O O Bi Bi Ge O O O O Bi Bi O O O O Ge Ge O O O O Bi Bi Ge O O O Bi Bi O O O O Ge O Sr P Sr Sr O P Sr Sr P Sr Sr O P Sr Sr P Sr Sr O P Sr Sr P Sr Sr O P Sr Sr P Sr Sr O P Sr Sr P Sr Sr O P Sr Sr P Sr Sr O P Sr Sr P Sr Sr O P Sr Sr P Sr Sr O P Sr Sr P Sr Sr O P Sr Sr P Sr Sr O P Sr Sr P Sr Sr O P Sr Sr P Sr Sr O P Sr Sr P Sr Sr O P Sr Sr P Sr Sr O P Sr", "substrate_atoms": 133, "positions_from_the_learned_potential_A": [[9.67, 2.54, 7.18], [9.35, 2.39, 8.77], [1.53, 1.19, 9.77], [3.26, 8.94, 9.33], [7.12, 9.29, 10.24], [8.3, 1.27, 9.57], [9.12, 9.41, 9.81], [6.04, 0.76, 9.82], [2.52, 10.26, 10.2], [10.04, 3.36, 10.07], [5.94, 2.96, 10.15], [9.26, 7.38, 10.46], [1.59, 3.17, 10.74], [3.13, 7.12, 10.81], [4.11, 5.18, 10.54], [1.28, 5.75, 10.8], [1.41, 9.27, 11.17], [3.94, 0.55, 11.02], [10.34, 6.53, 11.5], [5.18, 4.01, 11.28], [9.27, 10.02, 11.85], [6.51, 0.93, 11.94], [9.12, 5.56, 12.34], [6.5, 4.78, 12.2], [7.01, 6.95, 12.31], [8.54, 3.48, 12.3], [7.82, 0.04, 12.72], [0.58, 7.41, 12.87], [4.26, 3.14, 12.56], [0.4, 3.26, 12.66], [4.77, 7.24, 12.66], [4.32, 0.97, 13.11], [0.82, 9.57, 13.2], [2.17, 1.36, 13.18], [2.98, 9.21, 13.44], [7.2, 9.11, 13.59], [8.5, 1.34, 13.69], [3.91, 7.88, 14.06], [1.31, 2.62, 14.04], [7.11, 6.54, 14.44], [8.59, 3.93, 14.44], [2.21, 3.93, 14.78], [3.02, 6.54, 14.78], [4.36, 4.36, 14.92], [0.88, 6.11, 14.92], [7.85, 5.23, 15.35], [4.83, 8.59, 15.35], [0.4, 1.87, 15.35], [0.74, 8.25, 15.35], [4.49, 2.21, 15.35], [6.97, 8.73, 15.78], [8.73, 1.74, 15.78], [9.16, 10.07, 15.91], [6.54, 0.4, 15.91], [6.54, 4.49, 16.25], [9.16, 5.98, 16.25], [5.23, 1.31, 16.66], [0.0, 9.16, 16.66], [3.93, 4.49, 17.06], [1.31, 5.98, 17.06], [3.93, 0.4, 17.4], [1.31, 10.07, 17.4], [1.74, 1.74, 17.53], [3.49, 8.73, 17.53], [2.62, 5.23, 17.97], [5.98, 2.21, 17.97], [9.73, 8.25, 17.97], [5.64, 8.59, 17.97], [10.07, 1.87, 17.97], [9.59, 6.11, 18.4], [6.11, 4.36, 18.4], [7.45, 6.54, 18.53], [8.25, 3.93, 18.53], [1.87, 3.93, 18.87], [3.36, 6.54, 18.87], [9.16, 2.62, 19.27], [6.54, 7.85, 19.27], [1.87, 1.31, 19.68], [3.36, 9.16, 19.68], [7.45, 9.16, 20.02], [8.25, 1.31, 20.02], [9.59, 9.59, 20.15], [6.11, 0.88, 20.15], [2.62, 10.47, 20.58], [10.07, 3.36, 20.58], [5.64, 7.11, 20.58], [5.98, 3.02, 20.58], [9.73, 7.45, 20.58], [1.74, 3.49, 21.01], [3.49, 6.97, 21.01], [3.93, 4.83, 21.15], [1.31, 5.64, 21.15], [1.3, 9.74, 21.47], [3.92, 0.73, 21.51], [0.03, 6.55, 21.9], [5.22, 3.89, 21.89], [9.07, 9.6, 22.28], [6.56, 0.88, 22.28], [9.11, 5.54, 22.37], [6.36, 4.93, 22.78], [7.31, 6.86, 22.44], [8.91, 3.31, 22.98], [7.81, 0.0, 23.14], [0.68, 7.4, 23.26], [4.49, 2.99, 23.2], [0.54, 3.4, 23.39], [4.81, 7.15, 24.2], [4.35, 0.81, 23.57], [0.93, 9.52, 23.61], [2.25, 1.28, 23.94], [3.09, 9.07, 23.59], [6.8, 9.24, 23.89], [8.67, 1.18, 24.11], [3.5, 8.17, 25.11], [1.45, 2.65, 24.72], [7.86, 6.73, 24.5], [8.66, 3.95, 25.06], [2.47, 3.74, 25.65], [3.24, 6.6, 26.12], [4.38, 5.09, 24.95], [0.37, 5.88, 26.83], [7.81, 5.36, 25.56], [4.56, 9.27, 26.06], [0.5, 1.99, 26.04], [1.86, 8.82, 25.77], [6.51, 8.33, 25.77], [8.87, 1.23, 26.55], [10.12, 9.94, 26.86], [7.31, 10.06, 26.74], [6.21, 5.0, 26.25], [8.62, 6.05, 27.0], [1.24, 9.31, 27.34], [0.69, 7.72, 28.03], [9.48, 8.64, 50.42], [8.44, 1.32, 49.84], [7.39, 9.69, 47.66], [0.06, 0.27, 47.66], [9.48, 8.65, 47.82], [8.44, 1.32, 45.4], [9.48, 8.64, 44.77], [8.44, 1.32, 42.35], [7.39, 4.46, 41.72], [0.06, 0.27, 39.52], [7.39, 9.69, 39.52], [8.44, 1.32, 39.52], [9.48, 8.64, 37.32], [8.44, 1.32, 36.69], [9.48, 8.64, 34.27], [8.44, 1.32, 33.64], [7.37, 9.71, 31.44], [0.1, 0.26, 31.31], [9.48, 8.62, 31.01], [8.33, 1.37, 29.32], [7.25, 4.55, 28.58], [1.11, 2.36, 50.42], [0.06, 5.51, 49.84], [9.48, 3.41, 47.66], [2.16, 4.46, 47.66], [1.11, 2.36, 47.82], [0.06, 5.5, 45.4], [1.11, 2.36, 44.77], [0.06, 5.5, 42.35], [9.49, 8.64, 41.72], [2.16, 4.46, 39.52], [9.48, 3.41, 39.52], [0.06, 5.5, 39.52], [1.11, 2.36, 37.32], [0.06, 5.5, 36.69], [1.11, 2.36, 34.27], [0.06, 5.5, 33.64], [9.5, 3.3, 31.37], [2.16, 4.45, 31.5], [1.13, 2.34, 31.84], [0.27, 4.9, 29.18], [8.75, 8.61, 28.37], [5.29, 0.26, 50.42], [4.25, 3.42, 49.84], [3.2, 1.32, 47.66], [6.34, 2.36, 47.66], [5.3, 0.27, 47.82], [4.25, 3.41, 45.4], [5.3, 0.27, 44.77], [4.25, 3.41, 42.35], [3.21, 6.55, 41.72], [6.34, 2.36, 39.52], [3.2, 1.32, 39.52], [4.25, 3.41, 39.52], [5.3, 0.27, 37.32], [4.25, 3.41, 36.69], [5.3, 0.27, 34.27], [4.25, 3.41, 33.64], [3.25, 1.42, 31.41], [6.35, 2.35, 31.4], [5.27, 0.27, 31.78], [4.41, 3.44, 29.29], [3.64, 6.37, 28.51], [7.39, 4.45, 50.42], [6.34, 7.6, 49.84], [5.3, 5.5, 47.66], [8.44, 6.55, 47.66], [7.39, 4.46, 47.82], [6.34, 7.6, 45.4], [7.39, 4.46, 44.77], [6.34, 7.6, 42.35], [5.3, 0.27, 41.72], [8.44, 6.55, 39.52], [5.3, 5.5, 39.52], [6.34, 7.6, 39.52], [7.39, 4.46, 37.32], [6.34, 7.6, 36.69], [7.39, 4.46, 34.27], [6.35, 7.6, 33.64], [5.28, 5.51, 31.51], [8.47, 6.55, 31.56], [7.42, 4.48, 31.49], [6.2, 7.59, 29.43], [5.4, 0.18, 28.13], [3.2, 6.54, 50.42], [2.16, 9.7, 49.84], [1.11, 7.6, 47.66], [4.25, 8.64, 47.66], [3.2, 6.55, 47.82], [2.16, 9.69, 45.4], [3.2, 6.55, 44.77], [2.16, 9.69, 42.35], [1.11, 2.36, 41.72], [4.25, 8.64, 39.52], [1.11, 7.6, 39.52], [2.16, 9.69, 39.52], [3.2, 6.55, 37.32], [2.16, 9.69, 36.69], [3.2, 6.55, 34.27], [2.16, 9.69, 33.64], [1.07, 7.58, 30.57], [4.18, 8.68, 31.48], [3.14, 6.58, 31.15], [2.41, 10.13, 29.08], [1.87, 2.62, 27.9]], "relaxed_positions_A": [[9.67, 2.54, 7.18], [9.35, 2.39, 8.77], [1.53, 1.19, 9.77], [3.26, 8.94, 9.33], [7.12, 9.29, 10.24], [8.3, 1.27, 9.57], [9.12, 9.41, 9.81], [6.04, 0.76, 9.82], [2.52, 10.26, 10.2], [10.04, 3.36, 10.07], [5.94, 2.96, 10.15], [9.26, 7.38, 10.46], [1.59, 3.17, 10.74], [3.13, 7.12, 10.81], [4.11, 5.18, 10.54], [1.28, 5.75, 10.8], [1.41, 9.27, 11.17], [3.94, 0.55, 11.02], [10.34, 6.53, 11.5], [5.18, 4.01, 11.28], [9.27, 10.02, 11.85], [6.51, 0.93, 11.94], [9.12, 5.56, 12.34], [6.5, 4.78, 12.2], [7.01, 6.95, 12.31], [8.54, 3.48, 12.3], [7.82, 0.04, 12.72], [0.58, 7.41, 12.87], [4.26, 3.14, 12.56], [0.4, 3.26, 12.66], [4.77, 7.24, 12.66], [4.32, 0.97, 13.11], [0.82, 9.57, 13.2], [2.17, 1.36, 13.18], [2.98, 9.21, 13.44], [7.2, 9.11, 13.59], [8.5, 1.34, 13.69], [3.91, 7.88, 14.06], [1.31, 2.62, 14.04], [7.11, 6.54, 14.44], [8.59, 3.93, 14.44], [2.21, 3.93, 14.78], [3.02, 6.54, 14.78], [4.36, 4.36, 14.92], [0.88, 6.11, 14.92], [7.85, 5.23, 15.35], [4.83, 8.59, 15.35], [0.4, 1.87, 15.35], [0.74, 8.25, 15.35], [4.49, 2.21, 15.35], [6.97, 8.73, 15.78], [8.73, 1.74, 15.78], [9.16, 10.07, 15.91], [6.54, 0.4, 15.91], [6.54, 4.49, 16.25], [9.16, 5.98, 16.25], [5.23, 1.31, 16.66], [0.0, 9.16, 16.66], [3.93, 4.49, 17.06], [1.31, 5.98, 17.06], [3.93, 0.4, 17.4], [1.31, 10.07, 17.4], [1.74, 1.74, 17.53], [3.49, 8.73, 17.53], [2.62, 5.23, 17.97], [5.98, 2.21, 17.97], [9.73, 8.25, 17.97], [5.64, 8.59, 17.97], [10.07, 1.87, 17.97], [9.59, 6.11, 18.4], [6.11, 4.36, 18.4], [7.45, 6.54, 18.53], [8.25, 3.93, 18.53], [1.87, 3.93, 18.87], [3.36, 6.54, 18.87], [9.16, 2.62, 19.27], [6.54, 7.85, 19.27], [1.87, 1.31, 19.68], [3.36, 9.16, 19.68], [7.45, 9.16, 20.02], [8.25, 1.31, 20.02], [9.59, 9.59, 20.15], [6.11, 0.88, 20.15], [2.62, 10.47, 20.58], [10.07, 3.36, 20.58], [5.64, 7.11, 20.58], [5.98, 3.02, 20.58], [9.73, 7.45, 20.58], [1.74, 3.49, 21.01], [3.49, 6.97, 21.01], [3.93, 4.83, 21.15], [1.31, 5.64, 21.15], [1.28, 9.76, 21.46], [3.91, 0.74, 21.5], [0.02, 6.55, 21.91], [5.23, 3.9, 21.9], [9.05, 9.55, 22.25], [6.55, 0.84, 22.26], [9.1, 5.56, 22.37], [6.38, 4.93, 22.77], [7.3, 6.88, 22.49], [8.86, 3.3, 22.99], [7.83, -0.02, 23.12], [0.72, 7.43, 23.23], [4.49, 2.98, 23.19], [0.5, 3.39, 23.37], [4.7, 7.1, 24.06], [4.32, 0.8, 23.58], [0.92, 9.55, 23.62], [2.24, 1.31, 23.93], [3.09, 9.13, 23.53], [6.86, 9.23, 23.93], [8.72, 1.19, 24.02], [3.52, 8.17, 25.04], [1.41, 2.66, 24.71], [7.86, 6.74, 24.52], [8.64, 3.94, 25.05], [2.43, 3.78, 25.61], [3.31, 6.63, 26.12], [4.37, 5.1, 24.95], [0.38, 5.86, 26.79], [7.81, 5.36, 25.57], [4.58, 9.29, 25.97], [0.5, 2.01, 26.05], [1.88, 8.79, 25.7], [6.51, 8.34, 25.85], [8.89, 1.2, 26.58], [10.12, 9.87, 26.75], [7.31, 10.03, 26.8], [6.21, 5.03, 26.25], [8.65, 6.03, 27.0], [1.25, 9.27, 27.28], [0.69, 7.69, 27.97], [9.51, 8.63, 50.38], [8.46, 1.32, 49.79], [7.42, 9.68, 47.62], [0.09, 0.26, 47.62], [9.51, 8.64, 47.78], [8.46, 1.31, 45.36], [9.51, 8.64, 44.73], [8.46, 1.31, 42.31], [7.42, 4.45, 41.68], [0.09, 0.26, 39.48], [7.42, 9.68, 39.48], [8.47, 1.31, 39.48], [9.51, 8.64, 37.28], [8.46, 1.31, 36.65], [9.51, 8.64, 34.23], [8.47, 1.31, 33.6], [7.39, 9.7, 31.43], [0.14, 0.24, 31.31], [9.5, 8.61, 30.94], [8.39, 1.35, 29.29], [7.28, 4.54, 28.6], [1.13, 2.35, 50.38], [0.09, 5.5, 49.79], [9.51, 3.4, 47.62], [2.18, 4.45, 47.62], [1.14, 2.36, 47.78], [0.09, 5.5, 45.36], [1.14, 2.36, 44.73], [0.09, 5.5, 42.31], [9.51, 8.64, 41.68], [2.18, 4.45, 39.48], [9.51, 3.4, 39.48], [0.09, 5.5, 39.48], [1.14, 2.36, 37.28], [0.09, 5.5, 36.65], [1.14, 2.36, 34.23], [0.09, 5.5, 33.6], [9.54, 3.31, 31.37], [2.2, 4.44, 31.49], [1.16, 2.32, 31.8], [0.33, 4.86, 29.13], [8.79, 8.63, 28.41], [5.32, 0.26, 50.38], [4.28, 3.41, 49.79], [3.23, 1.31, 47.62], [6.37, 2.36, 47.62], [5.32, 0.26, 47.78], [4.28, 3.4, 45.36], [5.32, 0.26, 44.73], [4.28, 3.4, 42.31], [3.23, 6.54, 41.68], [6.37, 2.36, 39.48], [3.23, 1.31, 39.48], [4.28, 3.4, 39.48], [5.32, 0.26, 37.28], [4.28, 3.4, 36.65], [5.32, 0.26, 34.23], [4.28, 3.4, 33.6], [3.27, 1.4, 31.4], [6.38, 2.35, 31.39], [5.3, 0.26, 31.7], [4.45, 3.41, 29.26], [3.67, 6.34, 28.5], [7.41, 4.44, 50.38], [6.37, 7.6, 49.79], [5.32, 5.5, 47.62], [8.46, 6.54, 47.62], [7.42, 4.45, 47.78], [6.37, 7.59, 45.36], [7.42, 4.45, 44.73], [6.37, 7.59, 42.31], [5.33, 0.26, 41.68], [8.46, 6.54, 39.48], [5.32, 5.5, 39.48], [6.37, 7.59, 39.48], [7.42, 4.45, 37.28], [6.37, 7.59, 36.65], [7.42, 4.45, 34.23], [6.37, 7.59, 33.6], [5.31, 5.51, 31.47], [8.48, 6.56, 31.55], [7.45, 4.48, 31.35], [6.22, 7.6, 29.37], [5.42, 0.2, 28.19], [3.23, 6.54, 50.38], [2.18, 9.69, 49.79], [1.14, 7.59, 47.62], [4.28, 8.64, 47.62], [3.23, 6.54, 47.78], [2.18, 9.68, 45.36], [3.23, 6.54, 44.73], [2.18, 9.68, 42.31], [1.14, 2.36, 41.68], [4.28, 8.64, 39.48], [1.14, 7.59, 39.48], [2.18, 9.68, 39.48], [3.23, 6.54, 37.28], [2.18, 9.68, 36.65], [3.23, 6.54, 34.23], [2.19, 9.68, 33.6], [1.1, 7.55, 30.53], [4.21, 8.66, 31.47], [3.17, 6.56, 31.1], [2.4, 10.11, 29.02], [1.92, 2.59, 27.89]], "largest_force_eV_per_A": 0.065}, "notes_on_the_results": {"known_limit": "Our DFT code often warns that a k-mesh, which is shifted off Γ, lacks the crystal's symmetry. For 107 bulk crystals with that warning, the HSE06 gaps were within 0.1 eV of VASP's. Its effect on the slabs is untested. ", "warnings": ["Bi₄Ge₃O₁₂'s bare levels, and so the dipole, are those of its partly filled plane, and may be far from a real surface's. So may the line-up, where the crystals hardly bond.", "The joined cell has rearranged, moving an atom of O in Bi₄Ge₃O₁₂ by 1.6 Å, and another search could end elsewhere.", "The crystals have begun to react or mix, and the values include that. These atoms have lost at least half of their shortest bonds to their own crystal, and are bonded to the other: 1 Sr of Sr₄P₂O (from O to O)."]}, "run_times": ["structure search with the learned potential PET-MAD and D3 (238 atoms): 1,014 s on 16 vCPUs (AMD EPYC).", "r²SCAN+rVV10 potentials and edges of a bulk crystal in our DFT code, 2 runs (7 to 38 atoms): 6 to 28 s each on 16 vCPUs (AMD EPYC).", "HSE06 band edges of a bulk crystal in our DFT code (38 atoms): 45 s on 60 vCPUs (AMD EPYC).", "HSE06 band edges of a bulk crystal in our DFT code (7 atoms): 9 s on 16 vCPUs (AMD EPYC).", "r²SCAN+rVV10 relaxation of a slab in our DFT code, 3 runs (105 to 238 atoms): 94 to 1,575 s each on 16 vCPUs (AMD EPYC, Intel Xeon).", "r²SCAN+rVV10 single point of a slab in our DFT code, 3 runs (105 to 238 atoms): 88 to 581 s each on 16 vCPUs (AMD EPYC, Intel Xeon)."]}